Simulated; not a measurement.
{"formula": "SnNbF7", "space_group": "P2_1/m", "property": "infrared spectrum", "method": {"name": "r²SCAN+rVV10, from the harmonic vibrations at Γ and the Born charges, with the response to a field in r²SCAN", "program": "dft", "known_error": "In our tests of r²SCAN on 200 measured infrared and Raman lines of 41 crystals, half of the frequencies were within 1.6% and nine in ten within 7%, soft ones worst, but no intensity was compared with a measurement."}, "notes": ["By symmetry, the optical modes are 16Ag + 11Bg, seen in Raman spectra alone; and 10Au + 14Bu, seen in infrared spectra alone.", "Only a few kinds of bond are examined in naming a mode's motion, so it may also stretch others.", "The lines are at their harmonic, transverse frequencies, and a negative one is imaginary. Stability away from Γ wasn't calculated. Intensities are areas, averaged over directions and for a mole of the formula as it's written. A relative one has the largest as 100, and is null where symmetry forbids the line. Brackets give the direction of the field that is absorbed. Only the main shares of the kinetic energy are given.", "The values leave out spin–orbit coupling.", "The remaining notes are on the crystal's structure and ground state.", "The gap of a halide in r²SCAN+rVV10 is typically 25 to 35% too narrow, by our tests."], "caution": "Some of these results are doubtful; see the notes after them.", "values": {"infrared_active_lines": 24, "strongest_line_cm-1": null, "as_calculated_for_the_unstable_structure": {"strongest_line_cm-1": 449, "its_intensity_km_per_mol": 619, "total_intensity_km_per_mol": 4224, "highest_polar_longitudinal_frequency_cm-1": 712, "lines": [{"frequency_cm-1": -44, "symmetry": "Au (∥ b)", "relative_intensity": 51, "raman_active": false, "kinetic_energy": "F 48%, Sn 47%", "motion": "stretches Sn–F"}, {"frequency_cm-1": -23, "symmetry": "Bg", "relative_intensity": null, "raman_active": true, "kinetic_energy": "F 91%", "motion": "turns NbF₇ groups"}, {"frequency_cm-1": 52, "symmetry": "Bg", "relative_intensity": null, "raman_active": true, "kinetic_energy": "Sn 82%"}, {"frequency_cm-1": 55, "symmetry": "Ag", "relative_intensity": null, "raman_active": true, "kinetic_energy": "F 44%, Nb 30%, Sn 26%", "motion": "shifts NbF₇ groups"}, {"frequency_cm-1": 68, "symmetry": "Ag", "relative_intensity": null, "raman_active": true, "kinetic_energy": "Sn 67%, F 20%"}, {"frequency_cm-1": 75, "symmetry": "Bu (⊥ b)", "relative_intensity": 10, "raman_active": false, "kinetic_energy": "F 68%, Sn 29%"}, {"frequency_cm-1": 77, "symmetry": "Au (∥ b)", "relative_intensity": 3, "raman_active": false, "kinetic_energy": "F 83%, Sn 15%", "motion": "turns NbF₇ groups"}, {"frequency_cm-1": 77, "symmetry": "Ag", "relative_intensity": null, "raman_active": true, "kinetic_energy": "F 50%, Sn 42%"}, {"frequency_cm-1": 100, "symmetry": "Ag", "relative_intensity": null, "raman_active": true, "kinetic_energy": "F 71%, Sn 16%"}, {"frequency_cm-1": 101, "symmetry": "Bu (⊥ b)", "relative_intensity": 52, "raman_active": false, "kinetic_energy": "Sn 52%, F 45%"}, {"frequency_cm-1": 112, "symmetry": "Au (∥ b)", "relative_intensity": 2, "raman_active": false, "kinetic_energy": "F 100%", "motion": "bends NbF₇ groups"}, {"frequency_cm-1": 113, "symmetry": "Bg", "relative_intensity": null, "raman_active": true, "kinetic_energy": "F 63%, Nb 37%", "motion": "shifts NbF₇ groups"}, {"frequency_cm-1": 123, "symmetry": "Bg", "relative_intensity": null, "raman_active": true, "kinetic_energy": "F 96%", "motion": "turns NbF₇ groups"}, {"frequency_cm-1": 124, "symmetry": "Ag", "relative_intensity": null, "raman_active": true, "kinetic_energy": "F 75%, Sn 21%"}, {"frequency_cm-1": 134, "symmetry": "Bg", "relative_intensity": null, "raman_active": true, "kinetic_energy": "F 98%", "motion": "bends NbF₇ groups"}, {"frequency_cm-1": 139, "symmetry": "Bu (⊥ b)", "relative_intensity": 35, "raman_active": false, "kinetic_energy": "F 78%, Sn 22%"}, {"frequency_cm-1": 141, "symmetry": "Au (∥ b)", "relative_intensity": 0, "raman_active": false, "kinetic_energy": "F 99%", "motion": "turns NbF₇ groups"}, {"frequency_cm-1": 169, "symmetry": "Ag", "relative_intensity": null, "raman_active": true, "kinetic_energy": "F 67%, Sn 22%", "motion": "bends NbF₇ groups"}, {"frequency_cm-1": 195, "symmetry": "Bu (⊥ b)", "relative_intensity": 4, "raman_active": false, "kinetic_energy": "F 65%, Sn 22%", "motion": "bends NbF₇ groups"}, {"frequency_cm-1": 231, "symmetry": "Bg", "relative_intensity": null, "raman_active": true, "kinetic_energy": "F 99%", "motion": "bends NbF₇ groups"}, {"frequency_cm-1": 250, "symmetry": "Ag", "relative_intensity": null, "raman_active": true, "kinetic_energy": "F 92%", "motion": "bends NbF₇ groups"}, {"frequency_cm-1": 251, "symmetry": "Bg", "relative_intensity": null, "raman_active": true, "kinetic_energy": "F 90%", "motion": "bends NbF₇ groups"}, {"frequency_cm-1": 254, "symmetry": "Au (∥ b)", "relative_intensity": 25, "raman_active": false, "kinetic_energy": "F 70%, Nb 28%", "motion": "bends NbF₇ groups"}, {"frequency_cm-1": 262, "symmetry": "Au (∥ b)", "relative_intensity": 0, "raman_active": false, "kinetic_energy": "F 94%", "motion": "bends NbF₇ groups"}, {"frequency_cm-1": 264, "symmetry": "Bu (⊥ b)", "relative_intensity": 35, "raman_active": false, "kinetic_energy": "F 75%, Nb 24%", "motion": "bends NbF₇ groups"}, {"frequency_cm-1": 274, "symmetry": "Au (∥ b)", "relative_intensity": 3, "raman_active": false, "kinetic_energy": "F 92%", "motion": "bends NbF₇ groups"}, {"frequency_cm-1": 278, "symmetry": "Ag", "relative_intensity": null, "raman_active": true, "kinetic_energy": "F 89%", "motion": "bends NbF₇ groups"}, {"frequency_cm-1": 285, "symmetry": "Ag", "relative_intensity": null, "raman_active": true, "kinetic_energy": "F 72%, Nb 27%", "motion": "bends NbF₇ groups"}, {"frequency_cm-1": 285, "symmetry": "Bu (⊥ b)", "relative_intensity": 23, "raman_active": false, "kinetic_energy": "F 70%, Nb 29%", "motion": "bends NbF₇ groups"}, {"frequency_cm-1": 306, "symmetry": "Bu (⊥ b)", "relative_intensity": 0, "raman_active": false, "kinetic_energy": "F 96%", "motion": "bends NbF₇ groups"}, {"frequency_cm-1": 310, "symmetry": "Bg", "relative_intensity": null, "raman_active": true, "kinetic_energy": "F 83%, Nb 15%", "motion": "bends NbF₇ groups"}, {"frequency_cm-1": 324, "symmetry": "Au (∥ b)", "relative_intensity": 5, "raman_active": false, "kinetic_energy": "F 99%", "motion": "bends NbF₇ groups"}, {"frequency_cm-1": 329, "symmetry": "Ag", "relative_intensity": null, "raman_active": true, "kinetic_energy": "F 74%, Nb 23%", "motion": "bends NbF₇ groups"}, {"frequency_cm-1": 330, "symmetry": "Bu (⊥ b)", "relative_intensity": 11, "raman_active": false, "kinetic_energy": "F 79%, Nb 19%", "motion": "bends NbF₇ groups"}, {"frequency_cm-1": 355, "symmetry": "Bg", "relative_intensity": null, "raman_active": true, "kinetic_energy": "F 99%", "motion": "bends NbF₇ groups"}, {"frequency_cm-1": 360, "symmetry": "Bu (⊥ b)", "relative_intensity": 8, "raman_active": false, "kinetic_energy": "F 92%", "motion": "bends NbF₇ groups"}, {"frequency_cm-1": 365, "symmetry": "Ag", "relative_intensity": null, "raman_active": true, "kinetic_energy": "F 95%", "motion": "bends NbF₇ groups"}, {"frequency_cm-1": 389, "symmetry": "Ag", "relative_intensity": null, "raman_active": true, "kinetic_energy": "F 99%", "motion": "stretches Nb–F antisymmetrically"}, {"frequency_cm-1": 391, "symmetry": "Bg", "relative_intensity": null, "raman_active": true, "kinetic_energy": "F 94%", "motion": "stretches Nb–F antisymmetrically"}, {"frequency_cm-1": 392, "symmetry": "Au (∥ b)", "relative_intensity": 29, "raman_active": false, "kinetic_energy": "F 98%", "motion": "stretches Nb–F antisymmetrically"}, {"frequency_cm-1": 397, "symmetry": "Bu (⊥ b)", "relative_intensity": 45, "raman_active": false, "kinetic_energy": "F 99%", "motion": "stretches Nb–F antisymmetrically"}, {"frequency_cm-1": 416, "symmetry": "Ag", "relative_intensity": null, "raman_active": true, "kinetic_energy": "F 99%", "motion": "stretches Nb–F antisymmetrically"}, {"frequency_cm-1": 437, "symmetry": "Bu (⊥ b)", "relative_intensity": 55, "raman_active": false, "kinetic_energy": "F 98%", "motion": "stretches Nb–F antisymmetrically"}, {"frequency_cm-1": 449, "symmetry": "Bu (⊥ b)", "relative_intensity": 100, "raman_active": false, "kinetic_energy": "F 82%, Nb 18%", "motion": "stretches Nb–F antisymmetrically"}, {"frequency_cm-1": 482, "symmetry": "Ag", "relative_intensity": null, "raman_active": true, "kinetic_energy": "F 76%, Nb 23%", "motion": "stretches Nb–F antisymmetrically"}, {"frequency_cm-1": 607, "symmetry": "Ag", "relative_intensity": null, "raman_active": true, "kinetic_energy": "F 77%, Nb 23%", "motion": "stretches Nb–F antisymmetrically"}, {"frequency_cm-1": 623, "symmetry": "Bu (⊥ b)", "relative_intensity": 70, "raman_active": false, "kinetic_energy": "F 81%, Nb 19%", "motion": "stretches Nb–F antisymmetrically"}, {"frequency_cm-1": 630, "symmetry": "Au (∥ b)", "relative_intensity": 90, "raman_active": false, "kinetic_energy": "F 77%, Nb 22%", "motion": "stretches Nb–F antisymmetrically"}, {"frequency_cm-1": 649, "symmetry": "Bg", "relative_intensity": null, "raman_active": true, "kinetic_energy": "F 73%, Nb 26%", "motion": "stretches Nb–F antisymmetrically"}, {"frequency_cm-1": 654, "symmetry": "Ag", "relative_intensity": null, "raman_active": true, "kinetic_energy": "F 99%", "motion": "stretches Nb–F"}, {"frequency_cm-1": 656, "symmetry": "Bu (⊥ b)", "relative_intensity": 25, "raman_active": false, "kinetic_energy": "F 95%", "motion": "stretches Nb–F"}]}}, "structure": {"cell": {"a": 4.877, "b": 7.264, "c": 6.731, "beta": 93.69}, "sites": [["Sn", "2e", 0.0503, 0.25, 0.1698], ["Nb", "2e", 0.5428, 0.25, 0.7015], ["F", "2e", 0.3773, 0.25, 0.4175], ["F", "2e", 0.404, 0.25, 0.9849], ["F", "2e", 0.8494, 0.25, 0.5447], ["F", "4f", 0.2014, 0.571, 0.1486], ["F", "4f", 0.3193, 0.0399, 0.6942]], "relaxed_in": "r²SCAN+rVV10", "starting_structure": "a guess, made by putting other elements into another crystal's structure, and relaxing or resizing it with learned potentials"}, "ground_state": {"method": "r²SCAN+rVV10", "program": "dft", "energy_above_hull_meV_per_atom": 0, "magnetic_order": "none"}, "notes_on_the_results": {"notes": ["The second strongest line, at 630 cm⁻¹, is 90% as strong as the strongest, so a small error could make them change places. No line or strength counts as a value, since the structure is unstable.", "The Born charges, as means over directions and each element's atoms, are 3.62 for Sn, 5.67 for Nb and −1.33 for F. A line's dipole needn't follow from the mean Born charges, since their principal values run from −3.19 to −0.50 for F.", "An imaginary frequency means that in r²SCAN+rVV10 the crystal would distort along that vibration. Moving the atoms along the vibration at 44i cm⁻¹ would lower the space group to P2_1."]}, "run_times": {"this_property": ["r²SCAN+rVV10 finite-difference Γ-point phonons with their ground state (18 atoms, 40 k-points): 98 s on 16 vCPUs (Intel Xeon).", "r²SCAN DFPT permittivity and Born charges with their ground state (18 atoms, 40 k-points, further k-points of its own for the field's response): 17 s on 16 vCPUs (AMD EPYC).", "Together these used 31 vCPU-minutes."]}}